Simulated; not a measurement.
{"reaction": "Nb(CH3)3Cl2 + SiF2 → Nb(SiF2CH3)(CH3)2Cl2", "what": "Insertion in the gas: SiF2 inserts into the Nb–CH3 bond.", "about": "One reaction of two uncharged molecules in the gas. The first is a precursor for atomic layer or chemical vapour deposition, a fragment of one or the product of its earlier exchanges, and the other a co-reactant, etchant, by-product or radical that it may meet. Such reactions run where doses overlap, and are only analogues of those on a surface. The reaction was listed by rule, so the same pair may react faster in another way, and its molecules may never have been made. Each is taken as a monomer, though some, such as BH3 and many of Al's, dimerise. Formulas show which atoms are joined, and no multiple bonds.", "method": {"program": "PySCF 2.15.1, in Gaussian basis sets with density fitting. Elements beyond Kr have scalar-relativistic core potentials, and lighter ones no relativity.", "search": "The learned potential OrbMol-v2 searched each molecule's shapes, conformers and spins. It sought the path from random guesses with the bonds half made, and by drawing the free molecules together, and followed each saddle down on both sides. Isomers of one complex are taken to interconvert freely.", "structures": "The lowest few forms of each molecule and the lowest path's saddles were relaxed in ωB97X-D3(BJ), in def2-TZVP with def2-SVP on C and H. So were that path's intermediates, and the reactants' complex and the deepest one where the potential binds them by over 34 kJ/mol, in one whole spin. That functional also gave the harmonic vibrations (by finite differences), the dipoles, the Mayer bond orders and the Hirshfeld charges, whose free atoms are spherical, spin-restricted Hartree–Fock ones.", "energies": "Single points on those structures in def2-TZVPD, with no counterpoise correction. ωB97M-V is the main method, and each molecule has the spin that is lowest in it. Open shells are unrestricted, and so is a singlet saddle, pair's complex or molecule with a partly filled d shell, where ωB97X-D3(BJ) finds that lower. Those states were tested for stability only in that functional, from which the others start. The d⁰ molecules of Cr, Ru and Os were tested too, unless a doubt says otherwise, but are taken as open shells only where all four functionals prefer that by 8 kJ/mol or more, since exact exchange favours it. Other singlet molecules are restricted and untested. r²SCAN has no exact exchange, and usually puts barriers too low. Spin–orbit coupling is left out, but for the levels of free O, OH and halogen atoms, which are from separate first-order PBE0 runs in our DFT code.", "CCSD(T)": "On restricted Hartree–Fock orbitals with a frozen core, in def2-TZVPP, plus MP2's change on going to def2-QZVPP. It isn't extrapolated to a complete basis. Transition metals' outer s and p shells, and the d shells of Ga to Br and In to I, are correlated in these valence bases with no counterpoise correction, which overbinds their saddles and complexes (by up to 26 kJ/mol, or 39%, in a few tests in MP2).", "thermal_terms": "Ideal gases at 1 bar, of rigid rotors with unscaled harmonic vibrations, each in one conformer. The entropy of modes under about 100 cm⁻¹ is damped by Grimme's formula. All the methods share these terms.", "rates": "Transition-state theory from the free reactants over each saddle, with Eckart's tunnelling. That is in series with their meeting, as hard spheres 5 Å across, and with the products' parting, by detailed balance with such a meeting (or for a single product, with its falling apart at kT/h). They're forward rates, in the limit of high pressure, with any complex in a steady state. An error of 10 kJ/mol changes one eightfold at 300 °C. The shared entropies' error can be tenfold too, and isn't in the spread."}, "known_errors": ["Against measurements on small molecules, ωB97M-V missed three of our five marks. Its reaction enthalpies are off by 7 kJ/mol on average (8%) in 27 cases with no transition metal, which passed, and by 20 (24%) in 14 with one, which missed. Its 16 rates of abstraction are off threefold on average, which passed. Its 12 other rates are off twentyfold, and their changes between like cases by 106%, which missed. The worst are its only two of transition metals: Ti(NMe2)4 with NH3 is ten million times too slow, for no known reason, and Fe(CO)4 with H2, which changes spin, 20,000 times too fast. Its 20 activation energies are off by 7 kJ/mol (42%), which missed. In that order CCSD(T), which lacks that Ti case, is off by 6%, 16%, elevenfold, eightfold and 21%. Four more cases have no calculated rate. Nearly all the rates are of silanes and germanes, and none is of Mo, W, Ru, Rh or Ir, nor of an exchange between centres, a silylation, an addition to an oxo or a transfer of O.", "In 47 random cases with a rate, most of them small, a separate search from other random starts gave one over ten times higher in 1 (2%), by 300,000 times, and over ten times lower in 2.", "DFT refines only the potential's lowest saddle for a stage, unless that fails. "], "molecules": {"Nb(CH3)3Cl2": {"spin": "singlet", "reacting_bonds": ["Nb–C 2.13 Å, order 1.13"], "charges_e": ["Nb +0.79"], "dipole_D": 0.05, "symmetry_number": 6}, "SiF2": {"spin": "singlet", "dipole_D": 1.09, "symmetry_number": 2}, "Nb(SiF2CH3)(CH3)2Cl2": {"spin": "singlet", "reacting_bonds": ["Nb–Si 2.54 Å, order 0.95", "Si–C 1.86 Å, order 1.15"], "charges_e": ["Nb +0.65", "Si +0.35"], "dipole_D": 1.94, "symmetry_number": 1}}, "the_parted_bond_in_the_product": "Nb–C 3.58 Å, order 0.03", "reaction_enthalpy_at_298_K_kJ_mol": {"ωB97M-V": -153.4, "PW6B95-D3(BJ)": -162.2, "PBE0-D3(BJ)": -174.9, "r²SCAN-D4": -172.2, "CCSD(T)": -162.1, "range": "21.5 kJ/mol, 13% of their mean size", "signs": "agree"}, "of_which_zero_point_kJ_mol": 13.1, "reaction_entropy_at_298_K_J_mol_K": -180.9, "ωB97M-V_reaction_free_energy_at_1_bar_kJ_mol": {"100 °C": -85.9, "200 °C": -68.0, "300 °C": -50.3, "400 °C": -32.9}, "paths": [{"whole_spin": "singlet", "tries": 128, "path": "The lowest found. A lower one may exist.", "stages": [{"saddle_between": "the reactants' complex and the product, by descents in DFT", "imaginary_mode_cm-1": "58i", "enthalpy_over_the_free_reactants_at_298_K_kJ_mol": {"ωB97M-V": -6.4, "PW6B95-D3(BJ)": -10.6, "PBE0-D3(BJ)": -8.9, "r²SCAN-D4": -6.7, "CCSD(T)": -3.3, "range": "7.3 kJ/mol, of values near zero", "signs": "agree"}, "of_which_zero_point_kJ_mol": 2.5, "entropy_at_298_K_J_mol_K": -140.6, "parting": ["Nb–C 2.13 Å, order 1.13"], "forming": ["Nb–Si 3.92 Å, order 0.07", "Si–C 3.39 Å, order 0.00"], "charge_on_the_first_reactants_atoms_e": 0.03, "structure_Å": "Nb 0.00 0.00 0.00; C 2.09 0.18 0.38; H 2.27 1.27 0.46; H 2.69 -0.19 -0.47; H 2.42 -0.29 1.31; C -1.31 1.54 0.67; H -1.46 2.31 -0.10; H -2.27 1.08 0.93; H -0.88 2.00 1.57; C -0.81 -1.65 -1.07; H -1.69 -1.28 -1.62; H -0.07 -2.01 -1.81; H -1.10 -2.47 -0.40; Cl 0.35 1.08 -2.02; Cl -0.29 -1.07 2.04; F 3.44 -2.86 -0.29; Si 2.17 -3.20 0.64; F 2.80 -2.96 2.09"}], "lowest_complexes_found": [{"what": "the reactants' complex", "enthalpy_over_the_free_reactants_at_298_K_kJ_mol": {"ωB97M-V": -19.3, "PW6B95-D3(BJ)": -23.6, "PBE0-D3(BJ)": -20.4, "r²SCAN-D4": -21.6, "range": "4.3 kJ/mol, 20% of their mean size", "signs": "agree"}, "entropy_at_298_K_J_mol_K": -150.0, "parting": ["Nb–C 2.13 Å, order 1.15"], "forming": ["Nb–Si 3.87 Å, order 0.05", "Si–C 3.80 Å, order 0.00"], "other_bonds_between_the_two": ["Cl–Si 2.77 Å, order 0.24"], "charge_on_the_first_reactants_atoms_e": 0.1}]}], "rates": {"°C": [100, 200, 300, 400], "log10_rate_constant_cm3_per_molecule_and_s": {"ωB97M-V": [-13.0, -13.1, -13.1, -13.1], "PW6B95-D3(BJ)": [-12.4, -12.6, -12.7, -12.8], "PBE0-D3(BJ)": [-12.6, -12.8, -12.9, -13.0], "r²SCAN-D4": [-12.9, -13.0, -13.1, -13.1], "CCSD(T)": [-13.4, -13.4, -13.4, -13.4], "range": [1.0, 0.8, 0.7, 0.6]}, "ωB97M-V_log10_chance_per_collision": [-3.5, -3.6, -3.7, -3.8], "ωB97M-V_limited_at_300_°C_by": "a saddle", "ωB97M-V_tunnelling_factor_at_the_highest_saddle": [1.0, 1.0, 1.0, 1.0]}, "doubts": ["A single product has to lose its energy in collisions, so at a reactor's low pressure the rate can be far lower, or the product may fall apart in another way.", "Some of these results are doubtful; see the notes after them."], "notes_on_the_results": {"doubts": ["Its highest saddle lies below the free reactants in electronic energy, where transition-state theory overstates the rate. No barrier was sought on the way into the complex before it."]}, "run_times": ["search over shapes, conformers and spins, with the learned potential OrbMol-v2, 3 runs (3 to 18 atoms): 10 to 50 s each on 4 vCPUs (AMD EPYC).", "ωB97X-D3(BJ) relaxations and vibrations, and single points in four functionals, in PySCF (15 atoms): 662 s on 8 vCPUs (AMD EPYC).", "ωB97X-D3(BJ) relaxations and vibrations, and single points in four functionals, in PySCF (3 atoms): 40 s on 4 vCPUs (AMD EPYC).", "ωB97X-D3(BJ) relaxations and vibrations, and single points in four functionals, in PySCF (18 atoms): 1,513 s on 16 vCPUs (AMD EPYC).", "search for a reaction's path, with the learned potential OrbMol-v2, 2 runs (18 atoms): 407 to 446 s each on 16 vCPUs (AMD EPYC).", "ωB97X-D3(BJ) saddle search and vibrations, and single points in four functionals, in PySCF (18 atoms): 2,795 s on 16 vCPUs (AMD EPYC).", "ωB97X-D3(BJ) relaxation of a complex, its vibrations, and single points in four functionals, in PySCF (18 atoms): 1,496 s on 16 vCPUs (AMD EPYC).", "CCSD(T) in a triple-zeta basis, and MP2 in that and a quadruple-zeta one, in PySCF, 2 runs (18 atoms): 6,066 to 7,194 s each on 32 vCPUs (AMD EPYC, Intel Xeon).", "CCSD(T) in a triple-zeta basis, and MP2 in that and a quadruple-zeta one, in PySCF (15 atoms): 2,659 s on 16 vCPUs (Intel Xeon).", "CCSD(T) in a triple-zeta basis, and MP2 in that and a quadruple-zeta one, in PySCF (3 atoms): 43 s on 4 vCPUs (AMD EPYC)."]}